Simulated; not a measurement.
{"formula": "YScI6", "space_group": "C2", "property": "orbital make-up of the electronic states", "method": {"name": "r²SCAN+rVV10, with Löwdin's projections of the states", "program": "our DFT code", "known_error": "In our tests on 61 crystals, our DFT code and VASP agreed within 0.05 eV on a centre and 1 point on a share nine times in ten, but another choice of orbitals often changes a share by 10 to 60% of itself, and typically moves a centre by 0.1 eV, or by 0.3 for an early metal's d and 0.7 for a metal's p."}, "notes": ["Our DFT code projects the states on free atoms' orbitals, made orthogonal by Löwdin's method, and our own script averages over energy, so counts and shares are approximate.", "A shell's centre is the mean energy of the middle 80% of its filled states, over all its element's atoms, and its marks are the means around their 10% and 90% points. Its count includes its share of the bonds, so a formally empty shell has one too.", "Energies are from the valence-band top, and states are counted down to −17 eV. A shell may have gaps between its marks, so its centre is a mean and needn't be a level. Weight in a distant band can pull a mark far out, and the centre too.", "The shares of the highest filled and the lowest empty state are means over any states that are degenerate with them. Those within 0.3 eV can differ, since a flatter band nearby can outweigh that state.", "The rest of the states lies in shells that aren't named, such as most elements' outer s, or in no orbital, as between the atoms. Most metals' empty p shells aren't projected on, so their neighbours' counts and shares take in part of that weight.", "The d shells of Y and Sc are wide enough to take in part of the neighbours' states, so their weight in the filled states can be too high.", "These states are calculated without spin–orbit coupling, which would split I 5p.", "The remaining notes are on the crystal's structure and ground state.", "The gap of a halide in r²SCAN+rVV10 is typically 25 to 35% too narrow, by our tests.", "With spin–orbit coupling a gap in r²SCAN+rVV10 is usually too narrow, so it needn't be nearer the real one than the gap without."], "values": {"filled_shells": {"Y 4d": {"electrons_per_atom": 1.8, "centre_eV": null, "lower_mark_eV": null, "upper_mark_eV": -0.8}, "Sc 3d": {"electrons_per_atom": 1.6, "centre_eV": null, "lower_mark_eV": null, "upper_mark_eV": -0.9}, "I 5p": {"electrons_per_atom": 5.3, "centre_eV": -1.54, "lower_mark_eV": -2.8, "upper_mark_eV": -0.4}}, "shares_within_0.3_eV_of_the_valence_band_top_percent": {"I 5p": 97, "Y 4d": 1, "Sc 3d": 1, "the rest": 1}, "shares_within_0.3_eV_of_the_conduction_band_bottom_percent": {"Sc 3d": 79, "I 5p": 9, "Y 4d": 9, "the rest": 3}, "shares_of_the_highest_filled_state_percent": {"I 5p": 98, "Y 4d": 1, "Sc 3d": 1}, "shares_of_the_lowest_empty_state_percent": {"Sc 3d": 70, "Y 4d": 16, "I 5p": 9, "the rest": 5}}, "structure": {"cell": {"a": 7.346, "b": 12.72, "c": 7.336, "beta": 109.39}, "sites": [["Y", "2a", 0, 0, 0], ["Sc", "2a", 0, 0.333, 0], ["I", "4c", 0.2369, 0.1729, 0.2494], ["I", "4c", 0.2378, 0.3343, 0.7556], ["I", "4c", 0.2433, 0.4912, 0.2467]], "relaxed_in": "r²SCAN+rVV10", "starting_structure": "a guess, made by putting other elements into another crystal's structure, and relaxing or resizing it with learned potentials"}, "ground_state": {"method": "r²SCAN+rVV10", "program": "our DFT code", "energy_above_hull_meV_per_atom": 7, "magnetic_order": "none"}, "notes_on_the_results": {"notes": ["Part of Y 4d lies far down, among the s bands, which pull its lower mark down to −10.1 eV, and can pull its centre too, which comes out at −2.55 eV, so neither is given as a value.", "Part of Sc 3d lies far down, among the s bands, which pull its lower mark down to −6.6 eV, and can pull its centre too, which comes out at −1.87 eV, so neither is given as a value."]}, "run_times": {"this_property": ["Our DFT code, r²SCAN+rVV10 single point with density of states (8 atoms, 4×4×4 k-mesh, 648-point k-mesh for the density of states): 70 s on 16 vCPUs (Intel Xeon)."]}}